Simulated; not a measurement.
{"formula": "Sr4AlTaO8", "space_group": "Cmmm", "property": "band gap", "method": {"name": "HSE06, without phonons or spin–orbit coupling, but for the values that name the coupling", "program": "dft"}, "notes": ["The change that spin–orbit coupling makes to the gap is from HSE06 made self-consistent with it.", "Coordinates of k are in the reciprocal axes of the conventional cell."], "values": {"band_gap_eV": 4.97, "gap_type": "indirect", "valence_top_at": "zone-boundary point k = (0, 1, 0.5)", "conduction_bottom_at": "zone-boundary point k = (0, 0, 0.5)", "least_direct_gap_eV": 5.13, "least_direct_gap_at": "Γ", "band_gap_with_spin_orbit_eV": 4.95, "least_direct_gap_with_spin_orbit_eV": 5.09}, "structure": {"cell": {"a": 5.476, "b": 12.657, "c": 5.464}, "sites": [["Sr", "4i", 0, 0.3502, 0], ["Sr", "4j", 0, 0.1448, 0.5], ["Al", "2a", 0, 0, 0], ["Ta", "2c", 0.5, 0, 0.5], ["O", "4i", 0, 0.1555, 0], ["O", "4j", 0, 0.3405, 0.5], ["O", "8o", 0.2461, 0, 0.2469]], "relaxed_in": "r²SCAN", "starting_structure": "a guess, made by putting other elements into another crystal's structure, and relaxing or resizing it with learned potentials"}, "ground_state": {"method": "r²SCAN", "program": "dft", "energy_above_hull_meV_per_atom": 0, "band_gap_eV": 3.93, "band_gap_with_spin_orbit_eV": 3.91, "magnetic_order": "none"}, "notes_on_the_results": {"on_the_method": {"known_error": "In our tests on 35 oxides of early transition metals to which it gave over 4 eV, HSE06's gap was always wider than the measured one, mostly an edge of absorption, by 1.0 eV on average."}}, "run_times": {"this_property": ["HSE06 single point with band energies, 2 runs (14 atoms): 12 s (3×3×3 k-mesh, bands at 2 k-points) and 18 s (36 k-points, bands at 6 k-points) on 16 vCPUs (AMD EPYC).", "HSE06+SOC single point with band energies (14 atoms, 3×3×3 k-mesh, bands at 2 k-points): 79 s on 16 vCPUs (AMD EPYC).", "Together these used 29 vCPU-minutes."]}}